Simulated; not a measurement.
{"property": "local vibrational modes of a defect", "host": "bixbyite Sc₂O₃", "formula": "Sc2O3", "defect": "Mg on a site of Sc paired with N on a site of O", "symbol": "Mg_Sc–N_O", "charge": "+3", "space_group_of_the_host": "Ia-3", "series": ["Local modes of N on a site of O paired with another defect, in bixbyite Sc₂O₃", "Local modes of Mg_Sc–N_O in bixbyite Sc₂O₃, by charge", "Local modes of Mg_Sc–N_O(+3) across hosts"], "method": "Every value is calculated by DFT, and not measured, in the plane-wave PAW program VASP 6.6.1, and is in the meta-GGA r²SCAN unless it's under another method's name. The cell has 80 sites, on the lattice of r²SCAN in our DFT code, with one mean-value k-point, a cutoff of 500 eV and the PAW files Mg, N_GW_new, O_GW_new and Sc_sv_GW. Its charge has a uniform background, and its forces no correction for that. Each run began with a rough one in PBEsol, from neutral atoms, whose mismatch in charge can set off a BRMIX warning there. The form and spin that it starts from were the lowest at this charge in HSE06, in a search of many sites, shapes and spins in our DFT code, on an earlier build, in which this charge is stable for some Fermi levels. That leaves out states whose carrier spreads into the host's bands. Such a search misses a lower form in about 4% of cases. r²SCAN relaxed that start, and moved each light atom (N#2 and Mg#1) by ±0.02 Å along three axes. The other force constants began as the perfect supercell's in r²SCAN, with guessed springs for new bonds. Those that a local mode needs were then calculated, by further moves along it, until at least 95% of it lay along calculated moves. That analysis is by our own code. To compare methods, the screened hybrid HSE06 and the GGAs PBEsol and RPBE were each set to relax the defect in that cell, and to move it there along the highest of those modes, up to three (only the highest of a degenerate set), allowing for a small change in their shape. All keep that one lattice. Each method's own would change its values. There is no dispersion term, spin–orbit coupling, temperature or zero-point expansion of the lattice.", "lab_check": "For modes of heavier atoms, r²SCAN passed a check against 45 measured lines in semiconductors, with none in an oxide. It found no mode for one. Its harmonic values of the rest were 2.0% off on average and 9% at worst, and its changes between defects in one host were 8% off, with the right sign in 269 of the 270 that were over 3%. HSE06 was about 2% off, and PBEsol and RPBE 3 to 4% too low. Over both H and heavier atoms, 45 isotope shifts were 4.6% off. Most of the measured lines were read in abstracts, reviews and tables, and no mode in a gap of the host's bands was among them.", "known_error": "In 95 defects in oxides, nitrides and other crystals with wide gaps, a cell of about twice this size changed local modes by 0.5% on average and 2.6% at most, but for one that relaxed otherwise. A 2×2×2 k-mesh changed those of about 120 defects by 0.2% on average and 3% at most. Harder PAW files at 950 eV changed 115 defects' modes by 0.5% on average and 7% at most. Moving every atom changed three defects' by at most 0.2%. A mode near a band's edge can count as local in one cell and not in another, and one can be missed if it's weakly localised, above all in a gap, or if it lies mostly on a displaced neighbour. Under 1,000 cm⁻¹ HSE06's values, which come from its forces, are now and then rough. ", "definitions": "A local mode here lies outside the perfect crystal's phonon bands (over 1% above their top, or in a gap and 2.5% clear of them), and has at least 30% of its kinetic energy on the light atoms and their neighbours. The defect's other atoms may have modes of their own, which are given apart, and only where they were calculated and lie over 2% above the bands. The point group is that of the atoms within about 3 Å of the defect, to 0.05 Å. Modes that it makes degenerate are given as one, at their mean, since the cell's shape and its k-points can split them, and can lower the point group too. Wavenumbers are harmonic unless they're called anharmonic, and are for each element's commonest isotope. Whether a mode shows in infrared absorption or Raman scattering isn't calculated. A light atom's force constants and own wavenumbers are with every other atom held, along its three principal axes, and aren't lines of a spectrum. Its quartiles are those of the wavenumbers among which its kinetic energy along that axis is shared once all atoms move. Inside the host's bands these are rough, since they rest mostly on the perfect crystal's force constants, and are no sharp lines. A small v is a vacancy.", "structure_in_r²SCAN": {"shape": "One Mg lies on a 6-fold site of Sc, with 5 O at 1.99 to 2.22 Å. One N lies between the sites, with 2 O at 1.34 to 1.39 Å and 3 Sc at 2.35 to 2.79 Å. A 4-fold site of O is empty, 2.29 Å from the Mg and 1.96 Å from the N. Those two atoms are 2.61 Å apart.", "point_group": "C1", "atoms_Å": {"Mg#1": "0.000 0.000 0.000", "N#2": "0.916 -0.571 -2.373", "O#3": "-0.162 -1.189 -1.871", "O#4": "1.312 -1.252 -3.516", "O#5": "-1.076 -1.427 0.883", "O#6": "-0.650 1.304 1.367", "O#7": "1.638 -0.876 0.763", "O#8": "-0.857 1.312 -1.379", "Sc#9": "3.149 0.006 -2.838", "Sc#10": "0.457 -3.109 -2.729", "Sc#11": "0.397 2.132 -2.804"}, "largest_force_left_eV/Å": 0.007}, "electrons_in_r²SCAN": {"net_spin_μB": 1, "moments_in_the_atoms'_spheres_μB": {"N#2": 0.52, "O#3": 0.14, "O#4": 0.1}, "least_gap_within_one_spin_at_the_k_point_eV": 2.56, "energies_of_other_net_spins_above_it_unrelaxed_eV": {"3 μB": 4.3}}, "top_of_the_host's_phonon_bands_in_r²SCAN": "703 cm⁻¹, from the force constants of a perfect cell of 160 sites. Those lack the long-range field of the longest longitudinal optical waves, which may lie higher, or in a gap. Without that field a gap among the optical bands can also close, and a mode in it then isn't listed.", "local_modes": [{"r²SCAN_wavenumber_cm⁻¹": 1133, "degeneracy": 1, "lies": "61% above the host's phonon bands", "motion": "It mainly stretches O#3–N#2.", "shares_of_its_kinetic_energy": {"N#2": 0.6, "O#3": 0.33, "O#4": 0.07}, "moves_for_a_longest_of_1": {"N#2": "0.70 0.72 0.04", "O#3": "-0.55 -0.39 0.18", "O#4": "-0.01 -0.22 -0.22"}, "changes_of_bonds_with_those_moves": {"N#2–O#3": 1.56, "N#2–O#4": 0.47, "N#2–Sc#9": -0.86, "N#2–Sc#10": 0.84, "N#2–Sc#11": -0.57, "Mg#1–O#3": 0.11}, "direction_of_N#2's_move": "2° from a ⟨110⟩ direction", "isotopes_in_r²SCAN": [{"change": "¹⁵N in place of ¹⁴N at N#2", "wavenumber_cm⁻¹": 1110, "shift_cm⁻¹": -22.7}, {"change": "¹⁸O in place of ¹⁶O at O#3", "wavenumber_cm⁻¹": 1113, "shift_cm⁻¹": -20.5}], "by_method_cm⁻¹": {"r²SCAN": 1133, "HSE06": 1208, "PBEsol": 1130, "RPBE": 1107}, "methods'_range_as_%_of_their_mean": 8.8}, {"r²SCAN_wavenumber_cm⁻¹": 909, "degeneracy": 1, "lies": "29% above the host's phonon bands", "motion": "N#2 moves to and fro between O#3 and O#4, lengthening one distance as it shortens the other: an asymmetric stretch.", "shares_of_its_kinetic_energy": {"N#2": 0.58, "O#4": 0.29, "O#3": 0.07}, "moves_for_a_longest_of_1": {"Mg#1": "0.00 -0.02 -0.05", "N#2": "-0.42 0.36 0.83", "O#3": "0.25 0.03 -0.22", "O#4": "0.09 -0.39 -0.53", "Sc#10": "-0.04 -0.01 0.04"}, "changes_of_bonds_with_those_moves": {"N#2–O#3": -0.78, "N#2–O#4": 1.64, "N#2–Sc#9": 0.5, "N#2–Sc#10": 0.4, "N#2–Sc#11": -0.31}, "direction_of_N#2's_move": "21° from a ⟨111⟩ direction", "isotopes_in_r²SCAN": [{"change": "¹⁵N in place of ¹⁴N at N#2", "wavenumber_cm⁻¹": 891, "shift_cm⁻¹": -17.6}, {"change": "¹⁸O in place of ¹⁶O at O#4", "wavenumber_cm⁻¹": 894, "shift_cm⁻¹": -15.0}], "by_method_cm⁻¹": {"r²SCAN": 909, "HSE06": 1014, "PBEsol": 923, "RPBE": 884}, "methods'_range_as_%_of_their_mean": 13.9}], "light_atoms_in_r²SCAN": [{"atom": "N#2", "neighbours_Å": {"O#3": 1.341, "O#4": 1.388, "Sc#9": 2.353, "Sc#10": 2.603, "Sc#11": 2.786}, "principal_axes": [{"axis": "0.69 0.72 0.07", "force_constant_eV/Å²": 43.0, "own_wavenumber_cm⁻¹": 914, "quartiles_cm⁻¹": [480, 1130, 1130]}, {"axis": "-0.43 0.33 0.84", "force_constant_eV/Å²": 26.7, "own_wavenumber_cm⁻¹": 720, "quartiles_cm⁻¹": [220, 910, 910]}, {"axis": "-0.58 0.60 -0.54", "force_constant_eV/Å²": 2.97, "own_wavenumber_cm⁻¹": 240, "quartiles_cm⁻¹": [190, 230, 260]}]}, {"atom": "Mg#1", "neighbours_Å": {"O#5": 1.994, "O#6": 1.998, "O#7": 2.008, "O#8": 2.087, "O#3": 2.223}, "principal_axes": [{"axis": "-0.14 0.79 -0.59", "force_constant_eV/Å²": 13.2, "own_wavenumber_cm⁻¹": 386, "quartiles_cm⁻¹": [280, 390, 440]}, {"axis": "0.74 -0.31 -0.60", "force_constant_eV/Å²": 12.2, "own_wavenumber_cm⁻¹": 372, "quartiles_cm⁻¹": [280, 350, 430]}, {"axis": "-0.66 -0.52 -0.54", "force_constant_eV/Å²": 9.07, "own_wavenumber_cm⁻¹": 321, "quartiles_cm⁻¹": [220, 270, 370]}]}], "bonds_by_method_Å": {"mean from N#2 to O#3 and O#4": {"r²SCAN": 1.364, "HSE06": 1.345, "PBEsol": 1.36, "RPBE": 1.374}, "mean from Mg#1 to O#5, O#6 and O#7": {"r²SCAN": 2.0, "HSE06": 2.001, "PBEsol": 2.012, "RPBE": 2.005}}, "host_crystal": {"primitive_cell_Å": ["4.9169 4.9169 4.9169", "4.9169 -4.9169 -4.9169", "-4.9169 4.9169 -4.9169"], "supercell_matrices": {"80 sites": [[1, 0, 1], [0, 1, 1], [-1, -1, 0]]}}, "run_times": ["r²SCAN relaxation, force constants and local modes, in VASP, in the small cell (80 atoms): 7,803 s on 16 vCPUs (AMD EPYC).", "HSE06 relaxation and displacements, in VASP, in the small cell (80 atoms): 7,989 s on 32 vCPUs (Intel Xeon).", "PBEsol relaxation and displacements, in VASP, in the small cell (80 atoms): 1,676 s on 16 vCPUs (AMD EPYC).", "RPBE relaxation and displacements, in VASP, in the small cell (80 atoms): 1,847 s on 16 vCPUs (Intel Xeon).", "r²SCAN single point at another spin, in VASP, in the small cell (80 atoms): 299 s on 16 vCPUs (AMD EPYC)."]}